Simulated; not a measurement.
{"formula": "AcIrF7", "space_group": "P2_1", "property": "Bader charges", "method": {"name": "r²SCAN, with Bader's analysis of the density", "program": "our DFT code", "known_error": "In our tests on over 100 crystals, our DFT code's and VASP's mean charges of an element differed by 0.01 e in the median, and by about 0.3 e at most, in perchlorates, where our DFT code's match a calculation with all the electrons."}, "notes": ["Sites are numbered by element in the order of the structure's list, and are given only where an element's atoms differ by 0.05 e or more.", "A Bader charge is not an oxidation state: in a salt it's usually smaller, and in an alloy it also counts how the atoms share the space.", "Our own script averages the atoms' charges, and gives any maximum of the density on a bond between two like atoms of a non-metal or metalloid to those atoms.", "The values leave out spin–orbit coupling.", "The remaining notes are on the crystal's structure and ground state.", "With spin–orbit coupling a gap in r²SCAN is usually too narrow, so it needn't be nearer the real one than the gap without.", "The magnetic orders were compared without spin–orbit coupling, which is strong on Ir, and can change which is lowest.", "r²SCAN can choose the wrong magnetic order, or give one to a crystal that really has none."], "caution": "The crystal's structure or ground state is in some doubt; see the notes after the results.", "values": {"mean_charges_e": {"Ac": 2.55, "Ir": 2.22, "F": -0.68}, "charges_of_unlike_sites_e": {"F1": -0.69, "F2": -0.82, "F3": -0.64, "F4": -0.64, "F5": -0.65, "F6": -0.68, "F7": -0.65}, "mean_basin_volumes_Å3": {"Ac": 21.5, "Ir": 12.2, "F": 15.6}}, "structure": {"cell": {"a": 6.526, "b": 5.502, "c": 8.596, "beta": 100.7}, "sites": [["Ac", "2a", 0.1704, 0, 0.1872], ["Ir", "2a", 0.3009, 0.0092, 0.7188], ["F", "2a", 0.0428, 0.8188, 0.715], ["F", "2a", 0.0809, 0.6266, 0.0405], ["F", "2a", 0.1319, 0.2972, 0.7082], ["F", "2a", 0.2515, 0.9917, 0.4925], ["F", "2a", 0.3546, 0.0338, 0.9469], ["F", "2a", 0.4444, 0.6992, 0.2841], ["F", "2a", 0.5242, 0.225, 0.2649]], "relaxed_in": "r²SCAN", "starting_structure": "a guess, made by putting other elements into another crystal's structure, and relaxing or resizing it with learned potentials"}, "ground_state": {"method": "r²SCAN", "program": "our DFT code", "energy_above_hull_meV_per_atom": 0, "magnetic_order": "ferromagnetic", "kind_of_order_is_decided_in_this_method": false}, "notes_on_the_results": {"notes": ["The basins leave out 6% of the cell, where the density is under 0.001 electrons per bohr³.", "The remaining notes are on the crystal's structure and ground state.", "The magnetic order is undecided, since the lowest states are too close to rank with confidence.", "Without a U, the gap in r²SCAN of a compound with moments on an open d shell can be several times too narrow."]}, "run_times": {"this_property": ["Our DFT code, r²SCAN single point with Bader charges (18 atoms, 140 k-points, spin-polarised): 1.9 min on 16 vCPUs (Intel Xeon)."]}}